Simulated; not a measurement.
{"formula": "Y2AgP2O", "space_group": "C2/m", "property": "band gap", "method": {"name": "HSE06, without phonons or spin–orbit coupling, but for the values that name the coupling", "program": "dft", "known_error": "In our tests on 80 compounds of Cu or Ag, HSE06 missed the measured gap by 0.35 eV on average, and was usually too narrow."}, "notes": ["HSE06's band edges were sought on its k-mesh, at points where the ground state's bands lie at or near their edges, and where its own levels pointed to a narrower gap. So a place that symmetry doesn't fix is usually taken from those bands, and is only rough.", "The change that spin–orbit coupling makes to the gap is from HSE06 made self-consistent with it.", "Coordinates of k are in the reciprocal axes of the conventional cell."], "caution": "The crystal's structure or ground state is in some doubt; see the notes after the results.", "structure": {"cell": {"a": 14.785, "b": 4.062, "c": 10.634, "beta": 135.46}, "sites": [["Y", "4i", 0.124, 0, 0.3079], ["Y", "4i", 0.1809, 0, 0.7024], ["Ag", "4i", 0.3574, 0, 0.1042], ["P", "4i", 0.1432, 0, 0.0467], ["P", "4i", 0.4653, 0, 0.5651], ["O", "4i", 0.2863, 0, 0.6257]], "relaxed_in": "r²SCAN", "starting_structure": "a guess, made by putting other elements into a structure that a learned potential had relaxed, and scaling its cell"}, "values": {"band_gap_eV": 0.34, "gap_type": "indirect", "valence_top_at": "near k = (0, 0.09, 0)", "conduction_bottom_at": "Γ", "least_direct_gap_eV": 0.43, "least_direct_gap_at": "near k = (0, 0.02, 0)", "band_gap_with_spin_orbit_eV": 0.34, "least_direct_gap_with_spin_orbit_eV": 0.43}, "ground_state": {"method": "r²SCAN", "program": "dft", "energy_above_hull_meV_per_atom": 92, "band_gap_eV": 0.11, "magnetic_order": "none"}, "notes_on_the_results": {"notes": ["At their nearest, the two edges' k-points lie 0.13 Å⁻¹ apart.", "The remaining notes are on the crystal's structure and ground state.", "The crystal's relaxation moved far from the starting structure."]}, "run_times": {"this_property": ["HSE06 single point with band energies, 8 runs (12 atoms): from 19 s (24 k-points, bands at 4 k-points) to 48 s (81 k-points, bands at 14 k-points) on 16 vCPUs (AMD EPYC), summing to 4.6 min.", "HSE06 single point, 2 runs (12 atoms): 26 s (24 k-points) and 85 s (81 k-points) on 16 vCPUs (AMD EPYC).", "r²SCAN+SOC single point with band energies (12 atoms, 48 k-points, with a search for the band edges over many further k-points): 14 s on 16 vCPUs (AMD EPYC).", "HSE06+SOC single point with band energies, 4 runs (12 atoms, 24 k-points): from 2.1 min (bands at 3 k-points) to 4.0 min (bands at 15 k-points) on 16 vCPUs (AMD EPYC), summing to 13 min.", "Together these used 5.2 vCPU-hours."]}}